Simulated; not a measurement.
{"property": "how strain changes a point defect's energies", "host": "α-Al2O3", "formula": "Al2O3", "defect": "Br on a site of O", "symbol": "Br_O", "method": "Plane-wave PAW DFT, in a supercell of 190 sites with one k-point away from Γ, Gaussian smearing of 0.01 eV and no symmetry, at 0 K and without vibrations, dispersion or spin–orbit coupling. Each charge starts from its own lowest site, structure and spin, which a search of many sites, rebonded shapes and random moves had found in r²SCAN and HSE06, without strain. HSE06 relaxed the atoms to 0.005 eV/Å without strain, and to 0.01 at each strain of the series. DD-r²SCAN and r²SCAN each moved the atoms again, without strain. Each method has its own lattice and elastic constants, and its cutoff's middle is 510 eV in HSE06, 570 eV in DD-r²SCAN and 570 eV in r²SCAN. DD-r²SCAN is a dielectric-dependent global hybrid on r²SCAN, whose 32.2% of exact exchange is the inverse of r²SCAN's optical permittivity. G₀W₀ gives only the slope of the host's gap, on r²SCAN's orbitals and lattice and among 4×4×4 k-points. Each relaxed cell was searched for lower electronic states. A strained one starts from the unstrained structure and magnetic order, so another form may come lower under strain. Dipoles come from the stress less the perfect supercell's, averaged over the defect's own symmetry. Charged formation energies have Kumagai and Oba's correction, with r²SCAN's static permittivity and its slope in the strain. Their dipoles take the band edge's own slope, in place of the program's estimated offset.", "known_error": "Against measurements, and as a share of their mean size, HSE06 missed the volumes of 12 dopants in Si, Ge, GaAs and diamond by 20% on average, the pressure shifts of 16 levels in Si, Ge, GaAs and InP by 19%, and the traceless dipoles of 6 defects in Si and diamond by 26%, with every clear sign right. Most of those levels' shifts are largely the band's own. No other host was checked, and so no oxide or nitride.", "definitions": "Strain and stress are positive in tension. The conventional cell's a lies along x and its b in the plane of x and y, and tensors are listed as xx, yy, zz, yz, xz and xy. The elastic dipole is minus the formation energy's slope in the strain, with the atoms' chemical potentials fixed. The relaxation volume is that energy's slope in the pressure, where 1 Å³ is 6.24 meV/GPa. It's the crystal's change of volume at a fixed number of sites. An atom's listed neighbours are only its nearest, and may leave out bonds that are over about a tenth longer. A charged defect's values depend on where its electrons go, and have the Fermi level tied to the valence band's top unless they name the conduction band. Where a strain splits either edge, dipoles and slopes take its mean, while the series takes the highest valence state and the lowest conduction one. Under biaxial strain the crystal is a film on the named plane with a free face, and under uniaxial stress a bar along the named direction with free sides, both by linear elasticity. Slopes are for the printed orientation under each equivalent plane or direction. The series takes at each sign the one that lowers the energy most, as if the defect could turn. The values hold only for the printed form and its copies under the host's symmetry. Any form on an unlike site or along an unlike bond wasn't strained, though it can lie close in energy and have slopes of the other sign.", "notes": ["By the search it can also take the charge -1 and +5, at which it wasn't strained."], "host_crystal": {"space_group": "R-3c", "a_b_c_Å": {"HSE06": [4.753, 4.753, 12.98], "DD-r²SCAN": [4.719, 4.719, 12.89], "r²SCAN": [4.759, 4.759, 12.996]}, "volume_per_atom_Å3": {"HSE06": 8.46, "DD-r²SCAN": 8.29, "r²SCAN": 8.5}, "bulk_modulus_GPa": {"HSE06": 258, "DD-r²SCAN": 277, "r²SCAN": 255}, "elastic_constants_in_HSE06_GPa": {"C11": 500, "C12": 166, "C13": 121, "C14": 21, "C24": -21, "C33": 503, "C44": 150, "C56": 21, "C66": 167}, "band_gap_eV": {"HSE06": 8.17, "DD-r²SCAN": 10.51, "r²SCAN": 7.15}, "gap_under_pressure_meV_per_GPa": {"HSE06": 51.3, "DD-r²SCAN": 50.2, "r²SCAN": 49.6, "G₀W₀": 56.8}, "dipole_to_add_per_unit_charge_for_the_conduction_band_in_HSE06_eV": [17.6, 17.6, 5.3, 0.0, 0.0, 0.0]}, "states": [{"charge": 1, "net_spin_μB": 0, "structure_in_HSE06": {"point_group_within_0.1_Å": "2", "in_words": "One Br has 4 Al at 2.19 to 2.31 Å, and lies 0.18 Å from a site of O, which in the perfect crystal has 4 neighbours at a mean 1.91 Å. The host's other largest moves are Al by 0.43 Å and Al by 0.42 Å.", "nearest_atoms_Å": ["Br 0.00 0.00 0.00", "Al 0.97 -1.68 -1.03", "Al -1.94 0.00 1.02", "Al 0.93 1.50 -1.48", "Al 0.83 1.56 1.48"]}, "Bader_charges_and_volumes_in_HSE06": "Br -0.88 e and 18.3 Å³; the perfect host's Al +2.59 e and 3.1 Å³; the perfect host's O -1.72 e and 12.0 Å³", "elastic_dipole_eV": {"HSE06": [23.2, 23.4, 31.2, 5.0, -8.7, 0.2], "DD-r²SCAN": [24.7, 25.0, 32.9, 5.4, -9.3, 0.2], "r²SCAN": [23.5, 23.7, 31.7, 5.1, -8.8, 0.2]}, "relaxation_volume_Å3": {"HSE06": 16.3, "DD-r²SCAN": 16.0, "r²SCAN": 16.6}, "relaxation_volume_with_the_Fermi_level_at_the_conduction_band_Å3": {"HSE06": 24.5, "DD-r²SCAN": 24.1, "r²SCAN": 24.6}, "slopes_of_the_formation_energy": {"meV_per_%_of_biaxial_strain": {"(0 0 1)": {"HSE06": -316, "DD-r²SCAN": -338, "r²SCAN": -322}}, "meV_per_%_of_strain_under_uniaxial_stress": {"[1 0 0], [0 1 0]": {"HSE06": -100, "DD-r²SCAN": -107, "r²SCAN": -103}, "[1 1 0]": {"HSE06": -132, "DD-r²SCAN": -143, "r²SCAN": -136}}}}], "agreement_of_the_methods": "Each of the defect's volumes and slopes has 3 methods. Of the 5 that aren't close to zero, they agree on every sign, and their range is a median 6% of the largest size.", "series_in_HSE06": {"hydrostatic_pressure": {"volume_change_%": [-1.5, 0.0, 1.5], "pressure_GPa": [3.99, 0.0, -3.74], "band_gap_eV": [8.369, 8.17, 7.973], "charge_+1": {"change_in_formation_energy_meV": [396, 0, -387], "the_same_at_the_conduction_band_meV": [595, 0, -584], "mean_distance_from_Br_to_its_4_nearest_Al_Å": [2.238, 2.249, 2.262]}}, "biaxial_strain_on_(0 0 1)": {"strain_%": [-2.0, -1.0, 0.0, 1.0, 2.0], "stress_GPa": [-13.01, -6.29, 0.0, 5.88, 11.37], "volume_change_per_unit_strain": 1.52, "band_gap_eV": [8.594, 8.408, 8.17, 7.843, 7.519], "rise_of_the_valence_top_beyond_its_mean_slope_meV": [222, 88, 0, -2, -6], "charge_+1": {"change_in_formation_energy_meV": [868, 406, 0, -313, -623], "the_same_at_the_conduction_band_meV": [1292, 644, 0, -640, -1274], "mean_distance_from_Br_to_its_4_nearest_Al_Å": [2.225, 2.237, 2.249, 2.263, 2.276]}}, "uniaxial_stress_along_[1 0 0]_unless_another_is_named": {"strain_%": [-1.0, 0.0, 1.0], "stress_GPa": [-4.3, 0.0, 4.23], "volume_change_per_unit_strain": 0.53, "band_gap_eV": [8.242, 8.17, 8.053], "rise_of_the_valence_top_beyond_its_mean_slope_meV": [40, 0, 0], "charge_+1": {"direction": ["[1 0 0]", null, "[1 1 0]"], "change_in_formation_energy_meV": [142, 0, -132], "the_same_at_the_conduction_band_meV": [214, 0, -249], "mean_distance_from_Br_to_its_4_nearest_Al_Å": [2.246, 2.249, 2.256]}}}, "run_times": ["HSE06 relaxation and search for lower states of the perfect supercell, in the DFT code (190 atoms): 35 s on one H200.", "HSE06 relaxation and search for lower states, in the DFT code (190 atoms): 38 s on one H100.", "HSE06 relaxations and searches for lower states under strain of the perfect supercell, in the DFT code (190 atoms): 43 s on one H100.", "HSE06 relaxations and searches for lower states under strain of the perfect supercell, in the DFT code, 3 runs (190 atoms): 38 to 74 s each on one H200.", "HSE06 relaxations and searches for lower states under strain, in the DFT code (190 atoms): 142 s on one H100.", "DD-r²SCAN relaxation and search for lower states of the perfect supercell, in the DFT code (190 atoms): 36 s on one H200.", "DD-r²SCAN relaxation and search for lower states, in the DFT code (190 atoms): 35 s on one H100.", "r²SCAN relaxation and search for lower states of the perfect supercell, in the DFT code (190 atoms): 118 s on 8 vCPUs (AMD EPYC).", "r²SCAN relaxation and search for lower states, in the DFT code (190 atoms): 118 s on 8 vCPUs (Intel Xeon)."]}